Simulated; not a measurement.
{"formula": "Ca3Ir2B", "space_group": "C2/c", "property": "Bader charges", "method": {"name": "r²SCAN, with Bader's analysis of the density", "program": "our DFT code", "known_error": "In our tests on over 100 crystals, our DFT code's and VASP's mean charges of an element differed by 0.01 e in the median, and by about 0.3 e at most, in perchlorates, where our DFT code's match a calculation with all the electrons."}, "notes": ["A Bader charge is not an oxidation state: in a salt it's usually smaller, and in an alloy it also counts how the atoms share the space.", "Our own script averages the atoms' charges, and gives any maximum of the density on a bond between two like atoms of a non-metal or metalloid to those atoms.", "Electrons between the atoms, as in an electride, count as an atom's unless the density has a maximum there.", "The values leave out spin–orbit coupling."], "structure": {"cell": {"a": 9.303, "b": 8.406, "c": 6.909, "beta": 103.42}, "sites": [["Ca", "4e", 0, 0.1196, 0.25], ["Ca", "8f", 0.1776, 0.4337, 0.9841], ["Ir", "8f", 0.1728, 0.2258, 0.6359], ["B", "4e", 0, 0.7889, 0.25]], "relaxed_in": "r²SCAN", "starting_structure": "a guess, made by putting other elements into another crystal's structure, and relaxing or resizing it with learned potentials"}, "values": {"mean_charges_e": {"Ca": 1.34, "Ir": -1.96, "B": -0.09}, "mean_basin_volumes_Å3": {"Ca": 14.9, "Ir": 36.4, "B": 13.7}}, "ground_state": {"method": "r²SCAN", "program": "our DFT code", "energy_above_hull_meV_per_atom": 15, "magnetic_order": "none"}, "run_times": {"this_property": ["Our DFT code, r²SCAN single point with Bader charges (12 atoms, 336 k-points): 18 s on 16 vCPUs (AMD EPYC)."]}}